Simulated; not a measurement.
{"series": "Pairs of Ga on a site of Al with a defect on a site of O in α-Al2O3, at the charge +1", "what_changes": "the partner", "about": "These values are gathered from the members' own records, and the series may have further members that aren't given here. A pair of members is compared in the methods that have both. The methods disagree on it if two put it in opposite orders, each by more than any stated margin, and it's otherwise too close to tell if one is within that margin. Signs are counted likewise. A percentage is null where the mean size is within the margin. Agreement between methods doesn't show that they're right.", "quantities": [{"quantity": "the relaxation volume with the Fermi level tied to the conduction band's edge, in Å³", "methods_and_checks": ["Plane-wave PAW DFT, from supercells' stresses, with each method on its own lattice. Against measurements, and as a share of their mean size, HSE06 missed the volumes of 12 dopants in Si, Ge, GaAs and diamond by 20% on average, the pressure shifts of 16 levels in Si, Ge, GaAs and InP by 19%, and the traceless dipoles of 6 defects in Si and diamond by 26%, with every clear sign right. Most of those levels' shifts are largely the band's own. No other host was checked, and so no oxide or nitride."], "members": [{"member": "Cl on a site of O", "HSE06": 22.4, "DD-r²SCAN": 22.0, "r²SCAN": 22.3}, {"member": "F on a site of O", "HSE06": 12.6, "DD-r²SCAN": 12.1, "r²SCAN": 12.4}, {"member": "N on a site of O", "HSE06": 14.6, "DD-r²SCAN": 14.1, "r²SCAN": 14.5}], "agreement": {"margin": 0.7, "all methods": {"on_each_member's_sign": {"agree": 3, "disagree": 0}, "on_each_pair's_order": {"agree": 3, "disagree": 0}}, "DD-r²SCAN against HSE06": {"on_each_member's_sign": {"agree": 3, "disagree": 0}, "on_each_pair's_order": {"agree": 3, "disagree": 0}, "mean_difference": -0.467, "mean_absolute_difference_as_percent_of_the_mean_size": 2.8, "mean_absolute_difference_in_changes_between_members_as_percent_of_their_mean_size": 1.0}, "r²SCAN against HSE06": {"on_each_member's_sign": {"agree": 3, "disagree": 0}, "on_each_pair's_order": {"agree": 3, "disagree": 0}, "mean_difference": -0.133, "mean_absolute_difference_as_percent_of_the_mean_size": 0.8, "mean_absolute_difference_in_changes_between_members_as_percent_of_their_mean_size": 1.0}}}]}